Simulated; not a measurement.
{"property": "segregation of a dopant, solute or vacancy to a planar fault", "host": "HfN", "host_structure": "rock-salt", "fault": "coherent twin boundary through the cations on (1 1 1)", "guest": "Zr on a site of Hf", "series": ["Guests on sites of Hf at the coherent twin boundary through the cations on (1 1 1) in rock-salt HfN"], "definition": "A segregation energy is that of the cell with the guest at a site, less that with it at the reference, 7.9 Å from the fault's middle. A negative one means that the fault binds the guest. The crystal is mirrored across the boundary.", "method": "r²SCAN, with plane waves and PAW, in a fixed periodic cell of 252 sites, in which the faults lie 18 Å apart and the guest 9.6 Å from its images. The learned potential PET-MAD, which knows no charge, relaxed 12 starts, with the guest or its neighbours pushed off each site. r²SCAN relaxed every atom, from each ideal site, keeping each start's symmetry. The plane waves faded out smoothly about a cutoff of 510 eV, with Gaussian smearing of 0.2 eV, and energies are taken to zero width. It was relaxed on 3×3×1 k-points, and its energy is on 8×8×2. The DFT code's search for lower electronic states ran on each final structure, on the coarser mesh, and included magnetic ones. PBEsol and RPBE repeated the main sites as single points on r²SCAN's structures, at 480 and 480 eV. The structures were scaled by 0.995 for PBEsol and 1.011 for RPBE, which brings the pure host to that functional's own volume. There is no spin–orbit coupling, and no vibration or temperature. Neighbours are listed out to 2.76 Å, or to 1.22 times the nearest one's distance if that is more. The guest was also pushed 0.3 Å and relaxed again, at the twin's own site along the normal and both ways in the plane, and at the farthest site along the normal.", "known_errors": "These segregation energies haven't been checked against measurements. Wider or longer cells, or denser k-meshes, moved the energies of ten substitutional solutes in nonmagnetic elemental metals by 0.005 eV (5%) on average, and at most by 0.02. Larger cells weren't tried in compounds. A search with three times the starts and no symmetry changed one of 13 cases drawn at random, none of them an interstitial, by over 0.01 eV. That was Ni in TiN, by 0.06, which can leave its site in several directions. A metal's expansion is an estimate, corrected by the finer mesh's stress and a guessed stiffness, and can differ by 0.05 Å from its relaxed structure's.", "doubts": ["Some of these results are doubtful; see the notes after them."], "segregation_energy_on_the_site_nearest_the_fault's_middle_eV": {"r2SCAN": -0.032, "PBEsol": -0.039, "RPBE": -0.022}, "agreement": "The methods agree on the sign. They span 0.017, or 55% of their mean size.", "sites": [{"height_ang": 0.0, "segregation_energy_eV": {"r2SCAN": -0.032, "PBEsol": -0.039, "RPBE": -0.022}, "r2SCAN": {"without_the_guest": {"neighbours_ang": "6 N at 2.313", "bader_charge_e": 1.76}, "neighbours_ang": "6 N at 2.335", "move_off_the_site_ang": 0.0, "bader_charge_e": 1.66, "segregation_on_the_coarser_mesh_eV": -0.022}}, {"height_ang": -2.65, "segregation_energy_eV": {"r2SCAN": 0.087, "PBEsol": 0.058, "RPBE": 0.071}, "r2SCAN": {"without_the_guest": {"neighbours_ang": "3 N at 2.235, 3 N at 2.255", "bader_charge_e": 2.11}, "neighbours_ang": "6 N at 2.288", "move_off_the_site_ang": 0.03, "bader_charge_e": 1.92, "segregation_on_the_coarser_mesh_eV": 0.077}}, {"height_ang": -5.28, "segregation_energy_eV": {"r2SCAN": -0.028}, "r2SCAN": {"without_the_guest": {"neighbours_ang": "3 N at 2.259, 3 N at 2.279", "bader_charge_e": 2.0}, "neighbours_ang": "3 N at 2.314, 3 N at 2.321", "move_off_the_site_ang": 0.01, "bader_charge_e": 1.76, "segregation_on_the_coarser_mesh_eV": -0.04}}, {"height_ang": -7.87, "role": "the reference", "stands_at_eV": 0.0, "r2SCAN": {"without_the_guest": {"neighbours_ang": "3 N at 2.257, 3 N at 2.265", "bader_charge_e": 2.03}, "neighbours_ang": "6 N at 2.305", "move_off_the_site_ang": 0.0, "bader_charge_e": 1.82}}], "change_in_the_fault's_energy_for_each_percent_of_those_sites_mJ_per_m2": {"about": "It's an estimate for dilute guests spread at random, with no segregation. One part sums the energies on the 3 atomic planes of Hf nearest the fault, and is uncertain by about 1.5, from the reference alone. The other is from the fault's own stress, as each per cent changes the lattice by +0.013%, taken as alike along all axes.", "r2SCAN": 3.3, "its_parts": {"from_the_sites": 2.6, "from_the_lattice": 0.8}}, "relaxation_volume_at_the_reference_from_the_cell's_pressure_r2SCAN_ang3": 0.9, "clean_fault_r2SCAN": {"energy_mJ_per_m2": -98.4, "expansion_along_the_normal_ang": 0.09, "volume_for_each_site_ang3": 11.64}, "perfect_crystal_r2SCAN": {"space_group": "Fm-3m (225)", "unstrained_cell_to_which_the_indices_refer": {"a_ang": 4.526, "b_ang": 4.526, "c_ang": 4.526, "alpha": 90.0, "beta": 90.0, "gamma": 90.0}, "bulk_modulus_at_fixed_shape_and_sites_GPa": 282}, "structures_r2SCAN": {"about": "The atoms are those nearest the guest, in Å from it, with z along the fault's normal.", "cell_ang": [[9.6, 0.0, 0.0], [-4.8, 8.314, 0.0], [0.0, 0.0, 36.737]], "at_a_height_of_0.0_ang": ["Zr 0.000 0.000 0.000", "N 0.000 1.867 1.401", "N -1.617 -0.934 -1.401", "N -1.617 -0.934 1.401", "N 0.000 1.867 -1.401", "N 1.617 -0.934 -1.401", "N 1.617 -0.934 1.401", "Hf 1.599 2.774 0.000", "Hf -1.603 -2.771 0.000", "Hf 3.201 -0.002 0.000", "Hf 1.603 -2.771 0.000", "Hf -3.201 -0.002 0.000", "Hf -1.599 2.774 0.000", "Hf 1.600 0.924 -2.649", "Hf 1.600 0.924 2.649", "Hf 0.000 -1.847 -2.649", "Hf 0.000 -1.847 2.649", "Hf -1.600 0.924 -2.649", "Hf -1.600 0.924 2.649", "N 0.000 0.000 -3.943", "N 0.000 0.000 3.943", "N 3.199 1.847 -1.391", "N 3.199 1.847 1.391", "N 0.000 -3.694 -1.391", "N 0.000 -3.694 1.391", "N -3.199 1.847 -1.391", "N -3.199 1.847 1.391"], "at_the_reference": ["Zr 0.000 0.000 0.000", "N 1.629 0.941 1.330", "N 0.000 -1.881 1.330", "N -1.629 0.941 1.330", "N -1.632 -0.942 -1.332", "N 0.000 1.884 -1.332", "N 1.632 -0.942 -1.332", "Hf -1.599 -0.923 2.594", "Hf 0.000 1.846 2.594", "Hf 1.599 -0.923 2.594", "Hf 1.593 2.758 0.003", "Hf -1.592 -2.759 0.003", "Hf 3.186 0.001 0.003", "Hf 1.592 -2.759 0.003", "Hf -3.186 0.001 0.003", "Hf -1.593 2.758 0.003", "Hf 1.595 0.921 -2.607", "Hf 0.000 -1.842 -2.607", "Hf -1.595 0.921 -2.607", "N 0.000 0.000 -3.917", "N 3.205 -1.851 1.301", "N 0.000 3.701 1.301", "N -3.205 -1.851 1.301", "N 3.206 1.851 -1.308", "N 0.000 -3.702 -1.308", "N -3.206 1.851 -1.308", "N 0.000 0.000 3.937"]}, "notes_on_the_results": {"doubts": ["The two farthest sites differ by 0.028 eV, or 32% of the largest energy near the fault, so the reference is that uncertain."]}, "run_times": ["r²SCAN relaxation of the perfect crystal, in the DFT code (2 atoms): 21 s on 8 vCPUs (AMD EPYC).", "a search of a boundary's structures on the learned potential PET-MAD (28 atoms): 53 s on 16 vCPUs (AMD EPYC).", "r²SCAN relaxation of a fault, with single points of it and of the perfect crystal, in the DFT code (28 atoms): 845 s on 16 vCPUs (AMD EPYC).", "a search of a guest's sites and forms on the learned potential PET-MAD (252 atoms): 94 s on 16 vCPUs (AMD EPYC).", "r²SCAN runs of the wide cell without a guest, in the DFT code, 2 runs (252 atoms): 293 to 1,404 s each on 16 vCPUs (AMD EPYC).", "r²SCAN relaxation and single point of a guest at one site, in the DFT code, 8 runs (252 atoms): 2,599 to 8,833 s each on 32 vCPUs (AMD EPYC, Intel Xeon).", "PBEsol search for the perfect crystal's volume, in the DFT code (2 atoms): 9 s on 8 vCPUs (AMD EPYC).", "PBEsol single points on r²SCAN's structures, in the DFT code, 3 runs (252 atoms): 70 to 74 s each on one H100.", "RPBE search for the perfect crystal's volume, in the DFT code (2 atoms): 13 s on 8 vCPUs (AMD EPYC).", "RPBE single points on r²SCAN's structures, in the DFT code, 3 runs (252 atoms): 71 s each on one H100."]}